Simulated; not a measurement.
{"material": "Pm-3m KMgH₃(110) on Fm-3m Mg₂Si(111)", "family": "junctions of semiconductors and insulators", "design": {"substrate": "Mg2Si", "film": "KMgH3", "fit": 1}, "method": "One abrupt interface between two stoichiometric slabs in vacuum, at 0 K, with the film strained to the substrate. Indices are on the axes of each space group's standard setting. Each crystal was relaxed beforehand in r²SCAN+rVV10 in VASP. The learned potential PET-MAD ranked its faces and endings, and with D3 chose the arrangement, and but for magnetic metals and some other magnets set the film's thinning and inner displacements and each slab's far face, which DFT holds as they are. r²SCAN+rVV10 in our DFT code (PAW, 480 eV, dipole correction) relaxed up to 6 Å on each side of the interface, and the same atoms of each slab alone, for up to three pairs of endings. The values are those of the pair with the highest work of separation less the cost of its two cuts, which is the potential's less what the bare slabs gain in DFT. Band edges are those of the unstrained bulk crystals in HSE06, plus any spin–orbit shift from r²SCAN in VASP, lined up by the atoms' potentials in each slab's middle, and followed to the interface along any field there.", "check_against_measurements": {"summary": "The valence offsets were compared with published measurements on 103 pairs, whatever face was measured, and the conduction offsets on 40, many of them derived from measured gaps. They were 0.91 and 0.93 eV off (root mean square). Half of the valence offsets were within 0.38 eV, but 19 missed by over 1 eV, and the worst by 3.9 eV. Sorted afterwards, those with a face that is said to be made neutral by a partly filled plane, or with a warning of a field, did no better than predicting no change, and those with a gap of over 6 eV were about 1.2 eV off. The work and the dipole are unchecked. About a fifth of the library was added after this comparison: most of its magnets, ordered alloys and semimetals, every crystal of over 24 atoms, and those with Pr, Nd or a noble gas.", "properties": {"valence offset": {"bar": "missed, with a mean error in a change of 0.92 eV, against a bar of 0.35 and 1.76 for predicting no change", "least_change_taken_as_resolved": "0.95 eV"}, "conduction offset": {"bar": "missed, with a mean error in a change of 0.70 eV, against a bar of 0.35 and 1.42 for predicting no change", "least_change_taken_as_resolved": "0.95 eV"}}}, "known_limit": "Our DFT code often warns that a k-mesh, which is shifted off Γ, lacks the crystal's symmetry. For 107 bulk crystals with that warning, the HSE06 gaps were within 0.1 eV of VASP's. Its effect on the slabs is untested.", "warnings": ["Nothing tests how far the two crystals would react in time, or whether this interface could be grown. Other faces, endings or oxygen contents can give very different values."], "caution": "Some of these results are doubtful; see the notes after them.", "substrate": {"formula": "Mg2Si", "space_group": "Fm-3m", "lattice_lengths_A": [6.322, 6.322, 6.322], "face": "(111)", "cells_in_the_ending": 1, "outer_planes_before_relaxing": "Mg, Si at 0.9 Å, Mg at 1.8 Å", "on_the_relaxed_bare_face": "each element's outermost atom lies at a depth of 0.0 Å for Mg and 0.7 Å for Si", "hse06_gap_eV": 0.54, "r2scan_rvv10_gap_without_spin_orbit_coupling_eV": 0.4, "spin_orbit_coupling_included": false, "bare_ionisation_energy_eV": 3.44, "bare_electron_affinity_eV": 2.9}, "film": {"formula": "KMgH3", "space_group": "Pm-3m", "lattice_lengths_A": [3.974, 3.974, 3.974], "face": "(110)", "cells_in_the_ending": 1, "outer_planes_before_relaxing": "H, KMgH at 1.4 Å, H₂ at 2.8 Å (the cut goes through a plane of H₂, and leaves it partly filled, with H)", "on_the_relaxed_bare_face": "each element's outermost atom lies at a depth of 0.0 Å for H, 1.0 Å for K and 1.4 Å for Mg", "note": "The lattice lengths are the unstrained crystal's, and the bare levels the strained film's.", "hse06_gap_eV": 3.62, "r2scan_rvv10_gap_without_spin_orbit_coupling_eV": 3.22, "spin_orbit_coupling_included": false, "bare_ionisation_energy_eV": 6.04, "bare_electron_affinity_eV": 2.42}, "fit": "4 cells of KMgH₃(110) on 5 of Mg₂Si(111), with [001] along [1-21], in 86.5 Å² and 245 atoms; the film is strained by −0.6% and −2.6% in the plane and +0.7% along its normal", "values": {"valence_offset_eV": -2.87, "conduction_offset_eV": 0.21, "work_of_separation_J_per_m2": 0.77, "shortest_distance_across_A": 1.85, "interface_dipole_eV": -0.27, "alignment": "straddling (type I), with the lower conduction edge in Mg₂Si and the higher valence edge in Mg₂Si"}, "standard_errors": {}, "definitions": {"valence_offset_eV": "The film's valence edge less the substrate's.", "conduction_offset_eV": "The film's conduction edge less the substrate's.", "work_of_separation_J_per_m2": "The energy to part the interface into two relaxed slabs, with the film still strained.", "shortest_distance_across_A": "The shortest distance between an atom of the substrate and one of the film.", "interface_dipole_eV": "How far joining raises the film's levels against the substrate's, from where a common vacuum level puts them."}, "search": ["the learned potential PET-MAD, with D3's dispersion, relaxed 32 placings, and has a work of separation of 0.97 J/m² for this one", "Mg₂Si ends, before relaxing and in one cell of its face, in Mg, Si at 0.9 Å, Mg at 1.8 Å", "KMgH₃ ends, before relaxing and in one cell of its face, in H, KMgH at 1.4 Å, H₂ at 2.8 Å (the cut goes through a plane of H₂, and leaves it partly filled, with H)"], "other_endings": [], "bonding": "shortest distance across 1.85 Å (H–Mg, the film's atom first); contacts within 1.17 times their covalent radii and 0.7 Å of both atoms' shortest: H–Mg 4.6 per nm² at 1.85–1.92 Å, K–Si 1.2 per nm² at 3.64 Å, K–Mg 2.3 per nm² at 3.69–3.71 Å", "structure": {"cell_A": [[0.0, 7.743, 0.0], [-11.175, -3.871, 0.0], [0.0, 0.0, 60.48]], "symbols": "Mg Si Mg Mg Si Mg Mg Si Mg Mg Si Mg Mg Si Mg Mg Si Mg Mg Si Mg Mg Si Mg Mg Si Mg Mg Si Mg Mg Si Mg Mg Si Mg Mg Si Mg Mg Si Mg Mg Si Mg Mg Si Mg Mg Si Mg Mg Si Mg Mg Si Mg Mg Si Mg Mg Si Mg Mg Si Mg Mg Si Mg Mg Si Mg Mg Si Mg Mg Si Mg Mg Si Mg Mg Si Mg Mg Si Mg Mg Si Mg Mg Si Mg Mg Si Mg Mg Si Mg Mg Si Mg Mg Si Mg H K Mg H H H K Mg H H H K Mg H H H K Mg H H H K Mg H H H K Mg H H H K Mg H H H K Mg H H H K Mg H H H K Mg H H H K Mg H H H K Mg H H H K Mg H H H K Mg H H H K Mg H H H K Mg H H H K Mg H H H K Mg H H H K Mg H H H K Mg H H H K Mg H H H K Mg H H H K Mg H H H K Mg H H H K Mg H H H K Mg H H H K Mg H H H K Mg H H", "substrate_atoms": 105, "positions_from_the_learned_potential_A": [[-8.94, 2.58, 7.93], [-8.94, 0.0, 8.61], [-6.7, 1.29, 9.6], [-8.94, 0.0, 11.38], [-6.7, 1.29, 12.31], [-8.94, 2.58, 13.21], [-6.71, 1.29, 15.04], [-8.94, 2.58, 15.95], [-8.94, 0.0, 16.86], [-8.94, 2.58, 18.69], [-8.94, 0.0, 19.6], [-6.71, 1.29, 20.51], [-8.94, 0.0, 22.34], [-6.71, 1.29, 23.25], [-8.94, 2.58, 24.16], [-6.71, 1.29, 25.98], [-8.95, 2.58, 26.85], [-8.97, -0.0, 27.83], [-8.88, 2.62, 29.56], [-8.97, -0.02, 30.54], [-6.83, 1.33, 31.41], [-4.47, 2.58, 7.93], [-4.47, 0.0, 8.61], [-2.23, 1.29, 9.6], [-4.47, 0.0, 11.38], [-2.23, 1.29, 12.31], [-4.47, 2.58, 13.21], [-2.24, 1.29, 15.04], [-4.47, 2.58, 15.95], [-4.47, 0.0, 16.86], [-4.47, 2.58, 18.69], [-4.47, 0.0, 19.6], [-2.24, 1.29, 20.51], [-4.47, 0.0, 22.34], [-2.24, 1.29, 23.25], [-4.47, 2.58, 24.16], [-2.24, 1.29, 25.98], [-4.45, 2.58, 26.86], [-4.49, 0.01, 27.85], [-4.48, 2.56, 29.61], [-4.53, 0.03, 30.62], [-2.28, 1.28, 31.41], [-6.71, -1.29, 7.93], [-6.71, 3.87, 8.61], [-4.47, 5.16, 9.6], [-6.7, 3.87, 11.38], [-4.47, 5.16, 12.31], [-6.71, -1.29, 13.21], [-4.47, 5.16, 15.04], [-6.71, -1.29, 15.95], [-6.71, 3.87, 16.86], [-6.71, -1.29, 18.69], [-6.71, 3.87, 19.6], [-4.47, 5.16, 20.51], [-6.71, 3.87, 22.34], [-4.47, 5.16, 23.25], [-6.71, -1.29, 24.16], [-4.47, 5.16, 25.98], [-6.71, -1.28, 26.86], [-6.68, 3.87, 27.78], [-6.71, -1.28, 29.6], [-6.67, 3.85, 30.44], [-4.5, 5.15, 31.38], [-11.18, -1.29, 7.93], [-11.18, -3.87, 8.61], [-8.94, -2.58, 9.6], [-11.17, -3.87, 11.38], [-8.94, -2.58, 12.31], [-0.0, 2.58, 13.21], [-8.94, -2.58, 15.04], [0.0, 2.58, 15.95], [0.0, 0.0, 16.86], [0.0, 2.58, 18.69], [0.0, 0.0, 19.6], [-8.94, -2.58, 20.51], [0.0, 0.0, 22.34], [-8.94, -2.58, 23.25], [0.0, 2.58, 24.16], [-8.94, -2.58, 25.98], [-0.01, 2.57, 26.87], [-0.0, 7.72, 27.86], [-11.17, -1.36, 29.63], [-11.14, -3.86, 30.64], [-8.81, -2.6, 31.4], [-2.23, 6.45, 7.93], [-2.23, 3.87, 8.61], [-11.17, 1.29, 9.6], [-2.23, 3.87, 11.38], [-11.17, 1.29, 12.31], [-2.24, 6.45, 13.21], [-0.0, 5.16, 15.04], [-2.24, 6.45, 15.95], [-2.24, 3.87, 16.86], [-2.24, 6.45, 18.69], [-2.24, 3.87, 19.6], [-0.0, 5.16, 20.51], [-2.24, 3.87, 22.34], [0.0, 5.16, 23.25], [-2.24, 6.45, 24.16], [0.0, 5.16, 25.98], [-2.24, 6.46, 26.89], [-2.22, 3.88, 27.86], [-2.31, 6.49, 29.65], [-2.23, 3.88, 30.6], [-11.16, 1.3, 30.99], [-7.65, 1.23, 52.55], [-0.66, 7.05, 51.51], [-8.85, 1.24, 51.19], [-9.16, 3.17, 51.2], [-10.43, 1.24, 49.97], [-7.61, 1.24, 49.77], [-8.99, 3.17, 48.45], [-0.59, 5.11, 48.49], [-0.58, 7.05, 48.47], [-7.57, 1.24, 47.06], [-10.36, 1.24, 47.06], [-0.58, 7.05, 45.65], [-8.96, 1.24, 45.65], [-8.96, 3.18, 45.65], [-10.36, 1.24, 44.23], [-7.57, 1.24, 44.23], [-8.96, 3.18, 42.82], [-0.58, 5.11, 42.82], [-0.58, 7.05, 42.82], [-7.57, 1.24, 41.4], [-10.36, 1.24, 41.4], [-0.58, 7.05, 39.99], [-8.96, 1.24, 39.99], [-8.96, 3.18, 39.99], [-10.36, 1.24, 38.53], [-7.56, 1.25, 38.58], [-8.97, 3.15, 37.22], [-0.57, 5.1, 37.12], [-0.58, 7.04, 37.09], [-7.59, 1.26, 35.84], [-10.41, 1.25, 35.6], [-0.61, 7.09, 34.22], [-8.8, 1.24, 34.41], [-9.06, 3.15, 34.37], [-7.26, 1.29, 33.23], [-2.06, 1.23, 52.55], [-6.24, 3.17, 51.51], [-3.26, 1.24, 51.19], [-3.57, 3.17, 51.2], [-4.84, 1.24, 49.97], [-2.02, 1.24, 49.77], [-3.41, 3.17, 48.45], [-6.18, 1.24, 48.49], [-6.16, 3.18, 48.47], [-1.98, 1.24, 47.06], [-4.77, 1.24, 47.06], [-6.17, 3.18, 45.65], [-3.38, 1.24, 45.65], [-3.38, 3.18, 45.65], [-4.77, 1.24, 44.23], [-1.98, 1.24, 44.23], [-3.38, 3.18, 42.82], [-6.17, 1.24, 42.82], [-6.17, 3.18, 42.82], [-1.98, 1.24, 41.4], [-4.77, 1.24, 41.4], [-6.17, 3.18, 39.99], [-3.38, 1.24, 39.99], [-3.38, 3.18, 39.99], [-4.76, 1.24, 38.54], [-1.97, 1.24, 38.57], [-3.39, 3.18, 37.22], [-6.18, 1.24, 37.17], [-6.17, 3.18, 37.15], [-2.0, 1.24, 35.82], [-4.86, 1.23, 35.64], [-6.21, 3.34, 34.21], [-3.34, 1.22, 34.5], [-3.42, 3.16, 34.41], [-2.03, 1.25, 33.21], [-7.65, -2.64, 52.55], [-0.66, 3.17, 51.51], [-8.85, -2.63, 51.19], [-9.16, -0.7, 51.2], [-10.43, -2.63, 49.97], [-7.61, -2.63, 49.77], [-8.99, -0.7, 48.45], [-0.59, 1.24, 48.49], [-0.58, 3.18, 48.47], [-7.57, 5.11, 47.06], [-10.36, -2.63, 47.06], [-0.58, 3.18, 45.65], [-8.96, -2.63, 45.65], [-8.96, -0.69, 45.65], [-10.36, -2.63, 44.23], [-7.57, 5.11, 44.23], [-8.96, -0.69, 42.82], [-0.58, 1.24, 42.82], [-0.58, 3.18, 42.82], [-7.57, 5.11, 41.4], [-10.36, -2.63, 41.4], [-0.58, 3.18, 39.99], [-8.96, -2.63, 39.99], [-8.96, -0.69, 39.99], [-10.36, -2.63, 38.53], [-7.58, 5.11, 38.57], [-8.97, -0.66, 37.22], [-0.6, 1.25, 37.18], [-0.58, 3.18, 37.1], [-7.56, 5.11, 35.81], [-10.48, -2.63, 35.64], [-0.6, 3.15, 34.09], [-8.95, -2.62, 34.58], [-9.05, -0.65, 34.44], [-8.04, -2.55, 33.06], [-2.06, 5.11, 52.55], [-6.24, -0.7, 51.51], [-3.26, 5.11, 51.19], [-3.57, -0.7, 51.2], [-4.84, 5.11, 49.97], [-2.02, 5.11, 49.77], [-3.41, -0.7, 48.45], [-6.18, 5.11, 48.49], [-6.16, -0.7, 48.47], [-1.98, 5.11, 47.06], [-4.77, 5.11, 47.06], [-6.17, -0.69, 45.65], [-3.38, 5.11, 45.65], [-3.38, -0.69, 45.65], [-4.77, 5.11, 44.23], [-1.98, 5.11, 44.23], [-3.38, -0.69, 42.82], [-6.17, 5.11, 42.82], [-6.17, -0.69, 42.82], [-1.98, 5.11, 41.4], [-4.77, 5.11, 41.4], [-6.17, -0.69, 39.99], [-3.38, 5.11, 39.99], [-3.38, -0.69, 39.99], [-4.77, 5.12, 38.59], [-1.99, 5.11, 38.52], [-3.38, -0.7, 37.22], [-6.17, 5.12, 37.22], [-6.17, -0.69, 37.15], [-1.92, 5.09, 35.6], [-4.8, 5.12, 35.82], [-6.19, -0.79, 34.14], [-3.46, 5.09, 34.5], [-3.36, -0.71, 34.42], [-4.72, 5.12, 33.18]], "relaxed_positions_A": [[-8.94, 2.58, 7.93], [-8.94, 0.0, 8.61], [-6.7, 1.29, 9.6], [-8.94, 0.0, 11.38], [-6.7, 1.29, 12.31], [-8.94, 2.58, 13.21], [-6.71, 1.29, 15.04], [-8.94, 2.58, 15.95], [-8.94, 0.0, 16.86], [-8.94, 2.58, 18.69], [-8.94, 0.0, 19.6], [-6.71, 1.29, 20.51], [-8.94, 0.0, 22.34], [-6.71, 1.29, 23.25], [-8.94, 2.58, 24.16], [-6.71, 1.29, 25.98], [-8.94, 2.58, 26.87], [-8.97, 0.0, 27.81], [-8.88, 2.62, 29.57], [-8.97, -0.01, 30.57], [-6.81, 1.33, 31.37], [-4.47, 2.58, 7.93], [-4.47, 0.0, 8.61], [-2.23, 1.29, 9.6], [-4.47, 0.0, 11.38], [-2.23, 1.29, 12.31], [-4.47, 2.58, 13.21], [-2.24, 1.29, 15.04], [-4.47, 2.58, 15.95], [-4.47, 0.0, 16.86], [-4.47, 2.58, 18.69], [-4.47, 0.0, 19.6], [-2.24, 1.29, 20.51], [-4.47, 0.0, 22.34], [-2.24, 1.29, 23.25], [-4.47, 2.58, 24.16], [-2.24, 1.29, 25.98], [-4.44, 2.58, 26.89], [-4.49, 0.02, 27.84], [-4.48, 2.57, 29.63], [-4.52, 0.03, 30.67], [-2.25, 1.29, 31.38], [-6.71, -1.29, 7.93], [-6.71, 3.87, 8.61], [-4.47, 5.16, 9.6], [-6.7, 3.87, 11.38], [-4.47, 5.16, 12.31], [-6.71, -1.29, 13.21], [-4.47, 5.16, 15.04], [-6.71, -1.29, 15.95], [-6.71, 3.87, 16.86], [-6.71, -1.29, 18.69], [-6.71, 3.87, 19.6], [-4.47, 5.16, 20.51], [-6.71, 3.87, 22.34], [-4.47, 5.16, 23.25], [-6.71, -1.29, 24.16], [-4.47, 5.16, 25.98], [-6.71, -1.28, 26.9], [-6.68, 3.87, 27.78], [-6.7, -1.28, 29.62], [-6.67, 3.85, 30.47], [-4.49, 5.15, 31.35], [-11.18, -1.29, 7.93], [-11.18, -3.87, 8.61], [-8.94, -2.58, 9.6], [-11.17, -3.87, 11.38], [-8.94, -2.58, 12.31], [0.0, 2.58, 13.21], [-8.94, -2.58, 15.04], [0.0, 2.58, 15.95], [0.0, 0.0, 16.86], [0.0, 2.58, 18.69], [0.0, 0.0, 19.6], [-8.94, -2.58, 20.51], [0.0, 0.0, 22.34], [-8.94, -2.58, 23.25], [0.0, 2.58, 24.16], [-8.94, -2.58, 25.98], [-0.01, 2.57, 26.9], [0.0, 7.73, 27.83], [-11.16, -1.34, 29.64], [-11.13, -3.86, 30.65], [-8.81, -2.6, 31.36], [-2.23, 6.45, 7.93], [-2.23, 3.87, 8.61], [-11.17, 1.29, 9.6], [-2.23, 3.87, 11.38], [-11.17, 1.29, 12.31], [-2.24, 6.45, 13.21], [0.0, 5.16, 15.04], [-2.24, 6.45, 15.95], [-2.24, 3.87, 16.86], [-2.24, 6.45, 18.69], [-2.24, 3.87, 19.6], [0.0, 5.16, 20.51], [-2.24, 3.87, 22.34], [0.0, 5.16, 23.25], [-2.24, 6.45, 24.16], [0.0, 5.16, 25.98], [-2.24, 6.46, 26.93], [-2.22, 3.89, 27.85], [-2.29, 6.49, 29.67], [-2.21, 3.89, 30.66], [-11.14, 1.31, 31.04], [-7.66, 1.21, 52.56], [-0.67, 7.02, 51.53], [-8.86, 1.21, 51.2], [-9.17, 3.15, 51.21], [-10.44, 1.22, 49.98], [-7.62, 1.22, 49.79], [-9.0, 3.15, 48.46], [-0.6, 5.09, 48.5], [-0.59, 7.02, 48.48], [-7.58, 1.22, 47.07], [-10.37, 1.22, 47.07], [-0.59, 7.03, 45.66], [-8.97, 1.22, 45.66], [-8.97, 3.16, 45.66], [-10.37, 1.22, 44.24], [-7.58, 1.22, 44.24], [-8.97, 3.16, 42.83], [-0.59, 5.09, 42.83], [-0.59, 7.03, 42.83], [-7.58, 1.22, 41.42], [-10.37, 1.22, 41.42], [-0.59, 7.03, 40.0], [-8.97, 1.22, 40.0], [-8.97, 3.16, 40.0], [-10.37, 1.22, 38.56], [-7.57, 1.22, 38.61], [-8.98, 3.12, 37.2], [-0.58, 5.08, 37.09], [-0.6, 7.02, 37.14], [-7.62, 1.24, 35.88], [-10.41, 1.23, 35.62], [-0.62, 7.05, 34.15], [-8.79, 1.21, 34.36], [-9.04, 3.13, 34.42], [-7.25, 1.28, 33.24], [-2.07, 1.21, 52.56], [-6.26, 3.15, 51.53], [-3.28, 1.21, 51.2], [-3.58, 3.15, 51.21], [-4.86, 1.22, 49.98], [-2.04, 1.22, 49.79], [-3.42, 3.15, 48.46], [-6.19, 1.22, 48.5], [-6.18, 3.15, 48.48], [-1.99, 1.22, 47.07], [-4.78, 1.22, 47.07], [-6.18, 3.16, 45.66], [-3.39, 1.22, 45.66], [-3.39, 3.16, 45.66], [-4.78, 1.22, 44.24], [-1.99, 1.22, 44.24], [-3.39, 3.16, 42.83], [-6.18, 1.22, 42.83], [-6.18, 3.16, 42.83], [-1.99, 1.22, 41.42], [-4.78, 1.22, 41.42], [-6.18, 3.16, 40.0], [-3.39, 1.22, 40.0], [-3.39, 3.16, 40.0], [-4.77, 1.22, 38.56], [-1.98, 1.22, 38.61], [-3.4, 3.15, 37.2], [-6.19, 1.22, 37.14], [-6.17, 3.15, 37.2], [-2.03, 1.22, 35.86], [-4.87, 1.19, 35.64], [-6.22, 3.32, 34.14], [-3.34, 1.19, 34.47], [-3.44, 3.13, 34.46], [-2.02, 1.24, 33.22], [-7.66, -2.66, 52.56], [-0.67, 3.15, 51.53], [-8.86, -2.66, 51.2], [-9.17, -0.72, 51.21], [-10.44, -2.65, 49.98], [-7.62, -2.66, 49.79], [-9.0, -0.72, 48.46], [-0.6, 1.22, 48.5], [-0.59, 3.15, 48.48], [-7.58, 5.09, 47.07], [-10.37, -2.65, 47.07], [-0.59, 3.16, 45.66], [-8.97, -2.65, 45.66], [-8.97, -0.72, 45.66], [-10.37, -2.65, 44.24], [-7.58, 5.09, 44.24], [-8.97, -0.72, 42.83], [-0.59, 1.22, 42.83], [-0.59, 3.16, 42.83], [-7.58, 5.09, 41.42], [-10.37, -2.65, 41.42], [-0.59, 3.16, 40.0], [-8.97, -2.65, 40.0], [-8.97, -0.72, 40.0], [-10.37, -2.65, 38.56], [-7.58, 5.09, 38.61], [-8.98, -0.68, 37.2], [-0.62, 1.22, 37.16], [-0.58, 3.16, 37.15], [-7.57, 5.08, 35.85], [-10.49, -2.66, 35.66], [-0.6, 3.13, 34.06], [-8.95, -2.64, 34.58], [-9.05, -0.68, 34.51], [-8.05, -2.56, 33.07], [-2.07, 5.08, 52.56], [-6.26, -0.72, 51.53], [-3.28, 5.08, 51.2], [-3.58, -0.72, 51.21], [-4.86, 5.09, 49.98], [-2.04, 5.09, 49.79], [-3.42, -0.72, 48.46], [-6.19, 5.09, 48.5], [-6.18, -0.72, 48.48], [-1.99, 5.09, 47.07], [-4.78, 5.09, 47.07], [-6.18, -0.72, 45.66], [-3.39, 5.09, 45.66], [-3.39, -0.72, 45.66], [-4.78, 5.09, 44.24], [-1.99, 5.09, 44.24], [-3.39, -0.72, 42.83], [-6.18, 5.09, 42.83], [-6.18, -0.72, 42.83], [-1.99, 5.09, 41.42], [-4.78, 5.09, 41.42], [-6.18, -0.72, 40.0], [-3.39, 5.09, 40.0], [-3.39, -0.72, 40.0], [-4.79, 5.09, 38.62], [-2.0, 5.09, 38.54], [-3.4, -0.72, 37.2], [-6.18, 5.09, 37.21], [-6.18, -0.72, 37.2], [-1.93, 5.05, 35.62], [-4.79, 5.09, 35.86], [-6.2, -0.82, 34.08], [-3.48, 5.06, 34.48], [-3.35, -0.75, 34.47], [-4.73, 5.11, 33.18]], "largest_force_eV_per_A": 0.045}, "notes_on_the_results": {"warnings": ["KMgH₃'s bare levels, and so the dipole, are those of its partly filled plane, and may be far from a real surface's. So may the line-up, where the crystals hardly bond.", "The joined cell has rearranged, moving an atom of H in KMgH₃ by 2.7 Å, and another search could end elsewhere."]}, "run_times": ["structure search with the learned potential PET-MAD and D3 (245 atoms): 405 s on 16 vCPUs (Intel Xeon).", "r²SCAN+rVV10 potentials and edges of a bulk crystal in our DFT code, 2 runs (3 to 5 atoms): 5 to 7 s each on 16 vCPUs (AMD EPYC).", "HSE06 band edges of a bulk crystal in our DFT code, 2 runs (3 to 5 atoms): 4 to 7 s each on 16 vCPUs (AMD EPYC, Intel Xeon).", "r²SCAN+rVV10 relaxation of a slab in our DFT code, 3 runs (105 to 245 atoms): 129 to 792 s each on 16 vCPUs (Intel Xeon).", "r²SCAN+rVV10 single point of a slab in our DFT code, 3 runs (105 to 245 atoms): 72 to 441 s each on 16 vCPUs (Intel Xeon)."]}